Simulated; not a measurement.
{"formula": "Y4IrPd3", "space_group": "Pmm2", "property": "Bader charges", "method": {"name": "r²SCAN, with Bader's analysis of the density", "program": "our DFT code", "known_error": "In our tests on over 100 crystals, our DFT code's and VASP's mean charges of an element differed by 0.01 e in the median, and by about 0.3 e at most, in perchlorates, where our DFT code's match a calculation with all the electrons."}, "notes": ["Sites are numbered by element in the order of the structure's list, and are given only where an element's atoms differ by 0.05 e or more.", "A Bader charge is not an oxidation state: in a salt it's usually smaller, and in an alloy it also counts how the atoms share the space.", "Our own script averages the atoms' charges, and gives any maximum of the density on a bond between two like atoms of a non-metal or metalloid to those atoms.", "Electrons between the atoms, as in an electride, count as an atom's unless the density has a maximum there.", "The values leave out spin–orbit coupling."], "structure": {"cell": {"a": 3.736, "b": 4.492, "c": 10.497}, "sites": [["Y", "1a", 0, 0, 0], ["Y", "1b", 0, 0.5, 0.2661], ["Y", "1c", 0.5, 0, 0.4992], ["Y", "1d", 0.5, 0.5, 0.7831], ["Pd", "1a", 0, 0, 0.718], ["Pd", "1b", 0, 0.5, 0.5518], ["Pd", "1c", 0.5, 0, 0.2252], ["Ir", "1d", 0.5, 0.5, 0.0495]], "relaxed_in": "r²SCAN", "starting_structure": "a guess, made by putting other elements into a known structure and scaling its cell"}, "values": {"mean_charges_e": {"Y": 1.66, "Ir": -2.01, "Pd": -1.54}, "charges_of_unlike_sites_e": {"Pd1": -1.56, "Pd2": -1.56, "Pd3": -1.5}, "mean_basin_volumes_Å3": {"Y": 15.8, "Pd": 27.6, "Ir": 30.1}}, "ground_state": {"method": "r²SCAN", "program": "our DFT code", "energy_above_hull_meV_per_atom": 15, "magnetic_order": "none"}, "run_times": {"this_property": ["Our DFT code, r²SCAN single point with Bader charges (8 atoms, 504 k-points): 49 s on 4 vCPUs (Intel Xeon)."]}}